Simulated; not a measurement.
{"material": "Ia-3 Sc₂O₃(100) on Fm-3m Tl₂PtCl₆(100)", "family": "junctions of semiconductors and insulators", "design": {"substrate": "Tl2PtCl6", "film": "Sc2O3", "fit": 1}, "method": "One abrupt interface between two stoichiometric slabs in vacuum, at 0 K, with the film strained to the substrate. Indices are on the axes of each space group's standard setting. Each crystal was relaxed beforehand in r²SCAN+rVV10 in VASP. The learned potential PET-MAD ranked its faces and endings, and with D3 chose the arrangement, and but for magnetic metals and some other magnets set the film's thinning and inner displacements and each slab's far face, which DFT holds as they are. r²SCAN+rVV10 in our DFT code (PAW, 480 eV, dipole correction) relaxed up to 6 Å on each side of the interface, and the same atoms of each slab alone, for up to three pairs of endings. The values are those of the pair with the highest work of separation less the cost of its two cuts, which is the potential's less what the bare slabs gain in DFT. Band edges are those of the unstrained bulk crystals in HSE06, plus any spin–orbit shift from r²SCAN in VASP, lined up by the atoms' potentials in each slab's middle, and followed to the interface along any field there.", "check_against_measurements": {"summary": "The valence offsets were compared with published measurements on 103 pairs, whatever face was measured, and the conduction offsets on 40, many of them derived from measured gaps. They were 0.91 and 0.93 eV off (root mean square). Half of the valence offsets were within 0.38 eV, but 19 missed by over 1 eV, and the worst by 3.9 eV. Sorted afterwards, those with a face that is said to be made neutral by a partly filled plane, or with a warning of a field, did no better than predicting no change, and those with a gap of over 6 eV were about 1.2 eV off. The work and the dipole are unchecked. About a fifth of the library was added after this comparison: most of its magnets, ordered alloys and semimetals, every crystal of over 24 atoms, and those with Pr, Nd or a noble gas.", "properties": {"valence offset": {"bar": "missed, with a mean error in a change of 0.92 eV, against a bar of 0.35 and 1.76 for predicting no change", "least_change_taken_as_resolved": "0.95 eV"}, "conduction offset": {"bar": "missed, with a mean error in a change of 0.70 eV, against a bar of 0.35 and 1.42 for predicting no change", "least_change_taken_as_resolved": "0.95 eV"}}}, "known_limit": "Our DFT code often warns that a k-mesh, which is shifted off Γ, lacks the crystal's symmetry. For 107 bulk crystals with that warning, the HSE06 gaps were within 0.1 eV of VASP's. Its effect on the slabs is untested.", "warnings": ["Only those faces of Sc₂O₃ that have small cells were tried, so it may have one of lower energy.", "Nothing tests how far the two crystals would react in time, or whether this interface could be grown. Other faces, endings or oxygen contents can give very different values."], "caution": "Some of these results are doubtful; see the notes after them.", "substrate": {"formula": "Tl2PtCl6", "space_group": "Fm-3m", "lattice_lengths_A": [9.698, 9.698, 9.698], "face": "(100)", "cells_in_the_ending": 1, "outer_planes_before_relaxing": "TlCl, PtCl₄ at 2.4 Å (the cut goes through a plane of Tl₂Cl₂, and leaves it partly filled, with TlCl)", "on_the_relaxed_bare_face": "each element's outermost atom lies at a depth of 0.0 Å for Cl, 0.4 Å for Tl and 2.3 Å for Pt", "hse06_gap_eV": 2.56, "r2scan_rvv10_gap_without_spin_orbit_coupling_eV": 1.67, "spin_orbit_coupling_included": true, "bare_ionisation_energy_eV": 6.98, "bare_electron_affinity_eV": 4.42}, "film": {"formula": "Sc2O3", "space_group": "Ia-3", "lattice_lengths_A": [9.841, 9.841, 9.841], "face": "(100)", "cells_in_the_ending": 1, "outer_planes_before_relaxing": "O, Sc₂ at 1.2 Å, Sc₂ at 1.5 Å, O₇ at 2.3 Å (the cut goes through a plane of O₈, and leaves it partly filled, with O)", "on_the_relaxed_bare_face": "each element's outermost atom lies at a depth of 0.0 Å for O and 1.2 Å for Sc", "note": "The lattice lengths are the unstrained crystal's, and the bare levels the strained film's.", "hse06_gap_eV": 5.69, "r2scan_rvv10_gap_without_spin_orbit_coupling_eV": 4.42, "spin_orbit_coupling_included": false, "bare_ionisation_energy_eV": 6.09, "bare_electron_affinity_eV": 0.41}, "fit": "1 cell of Sc₂O₃(100) on 2 of Tl₂PtCl₆(100), with [010] along [001], in 94.0 Å² and 232 atoms; the film is strained by −1.5% and −1.5% in the plane and +1.3% along its normal", "values": {"valence_offset_eV": 0.12, "conduction_offset_eV": 3.24, "work_of_separation_J_per_m2": 0.93, "shortest_distance_across_A": 2.28, "interface_dipole_eV": -0.76, "alignment": "between types I and II, as the two valence edges are nearly level"}, "standard_errors": {}, "definitions": {"valence_offset_eV": "The film's valence edge less the substrate's.", "conduction_offset_eV": "The film's conduction edge less the substrate's.", "work_of_separation_J_per_m2": "The energy to part the interface into two relaxed slabs, with the film still strained.", "shortest_distance_across_A": "The shortest distance between an atom of the substrate and one of the film.", "interface_dipole_eV": "How far joining raises the film's levels against the substrate's, from where a common vacuum level puts them."}, "search": ["the learned potential PET-MAD, with D3's dispersion, relaxed 32 placings of 2 pairs of endings, and has a work of separation of 1.05 J/m² for this one", "Tl₂PtCl₆ ends, before relaxing and in one cell of its face, in TlCl, PtCl₄ at 2.4 Å (the cut goes through a plane of Tl₂Cl₂, and leaves it partly filled, with TlCl)", "Sc₂O₃ ends, before relaxing and in one cell of its face, in O, Sc₂ at 1.2 Å, Sc₂ at 1.5 Å, O₇ at 2.3 Å (the cut goes through a plane of O₈, and leaves it partly filled, with O)"], "other_endings": [], "bonding": "shortest distance across 2.28 Å (O–Tl, the film's atom first); contacts within 1.17 times their covalent radii and 0.7 Å of both atoms' shortest: O–Tl 2.1 per nm² at 2.28–2.44 Å, Sc–Cl 6.4 per nm² at 2.74–2.85 Å", "structure": {"cell_A": [[6.857, 6.857, 0.0], [-6.857, 6.857, 0.0], [0.0, 0.0, 56.0]], "symbols": "Tl Cl Pt Cl Cl Cl Cl Cl Tl Tl Cl Pt Cl Cl Cl Cl Cl Tl Tl Cl Pt Cl Cl Cl Cl Cl Tl Tl Cl Pt Cl Cl Cl Cl Cl Tl Tl Cl Pt Cl Cl Cl Cl Cl Tl Tl Cl Pt Cl Cl Cl Cl Cl Tl Tl Cl Pt Cl Cl Cl Cl Cl Tl Tl Cl Pt Cl Cl Cl Cl Cl Tl O Sc Sc Sc Sc O O O O O O O O O O O Sc Sc Sc Sc Sc Sc Sc Sc O O O O O O O O O O O O Sc Sc Sc Sc Sc Sc Sc Sc O O O O O O O O O O O O Sc Sc Sc Sc Sc Sc Sc Sc O O O O O O O O O O O O Sc Sc Sc Sc Sc Sc Sc Sc O O O O O O O O O O O O Sc Sc Sc Sc Sc Sc Sc Sc O O O O O O O O O O O O Sc Sc Sc Sc Sc Sc Sc Sc O O O O O O O O O O O O Sc Sc Sc Sc Sc Sc Sc Sc O O O O O O O O O O O Sc Sc Sc Sc O", "substrate_atoms": 72, "positions_from_the_learned_potential_A": [[-3.44, 6.86, 7.7], [3.42, 3.42, 7.37], [-3.43, 10.28, 9.71], [1.77, 5.07, 9.73], [-1.78, 8.63, 9.72], [-5.07, 8.62, 9.74], [5.06, 5.08, 9.73], [-3.43, 10.28, 12.05], [0.01, 3.43, 12.16], [-3.43, 6.85, 12.22], [6.86, 6.86, 12.3], [0.0, 0.0, 14.64], [-1.65, 8.5, 14.64], [1.65, 5.21, 14.64], [5.21, 5.21, 14.64], [1.65, 1.65, 14.64], [0.0, 13.71, 16.96], [-3.43, 6.86, 17.06], [0.0, 3.43, 17.06], [-3.43, 10.29, 17.16], [3.43, 3.43, 19.49], [1.78, 5.07, 19.49], [-1.78, 8.64, 19.49], [1.78, 1.78, 19.49], [5.07, 5.07, 19.49], [3.44, 3.47, 21.85], [-0.05, 3.47, 21.71], [-3.48, 6.81, 21.79], [6.57, 6.6, 22.24], [0.09, 0.1, 24.5], [-1.81, 8.19, 24.24], [1.8, 5.43, 25.48], [-1.33, 12.04, 25.33], [1.48, 1.83, 23.91], [-6.22, 7.43, 26.73], [-2.03, 3.74, 27.1], [3.41, 6.86, 7.7], [3.42, 10.28, 7.37], [3.43, 10.28, 9.71], [1.77, 11.93, 9.73], [5.07, 8.63, 9.72], [1.78, 8.62, 9.74], [-1.79, 5.08, 9.73], [3.43, 10.28, 12.05], [0.01, 10.28, 12.16], [3.43, 6.85, 12.22], [-0.0, 6.86, 12.3], [-0.0, 6.86, 14.64], [5.21, 8.5, 14.64], [1.65, 12.07, 14.64], [-1.65, 5.21, 14.64], [1.65, 8.5, 14.64], [-0.0, 6.86, 16.96], [3.43, 6.86, 17.06], [0.0, 10.29, 17.06], [3.43, 10.29, 17.16], [3.43, 10.29, 19.49], [1.78, 11.93, 19.49], [5.07, 8.64, 19.49], [1.78, 8.64, 19.49], [-1.78, 5.07, 19.49], [3.44, 10.27, 21.84], [0.04, 10.17, 22.02], [3.51, 6.89, 21.82], [0.47, 6.77, 22.5], [-0.06, 6.79, 24.78], [5.02, 8.32, 24.68], [-4.97, 5.51, 24.33], [-1.41, 4.94, 24.36], [1.26, 8.69, 25.23], [-0.71, 6.76, 26.99], [-3.55, 9.34, 26.8], [-1.45, 3.71, 48.63], [-4.92, 8.6, 47.42], [-1.28, 5.24, 47.46], [-1.47, 9.12, 47.1], [-1.8, 2.35, 47.23], [-1.98, 7.1, 46.88], [3.18, 9.1, 46.51], [0.41, 2.45, 46.61], [-1.36, 10.98, 46.57], [-5.03, 6.98, 46.47], [0.31, 5.56, 46.43], [3.03, 5.73, 46.37], [5.36, 7.51, 46.14], [0.06, 8.89, 45.99], [-1.74, 3.97, 45.97], [-3.41, 9.26, 46.39], [0.22, 3.95, 45.12], [3.45, 7.31, 45.39], [-0.06, 10.75, 45.06], [-3.35, 7.25, 45.18], [3.73, 4.33, 45.35], [-3.49, 3.53, 45.01], [-0.05, 7.06, 45.13], [0.2, 0.71, 45.17], [1.64, 7.44, 44.16], [-0.01, 12.65, 44.19], [2.05, 3.8, 44.2], [-3.26, 5.46, 44.22], [-1.55, 10.44, 43.85], [-1.72, 7.64, 43.94], [-0.2, 2.3, 43.87], [3.86, 8.94, 43.8], [-4.85, 7.58, 43.81], [3.8, 5.84, 43.8], [-0.1, 5.45, 43.73], [1.64, 10.53, 43.87], [-5.05, 5.64, 43.04], [1.9, 5.63, 43.04], [2.07, 8.79, 42.68], [-1.84, 5.86, 42.68], [1.6, 2.43, 42.7], [-1.41, 12.25, 42.68], [-1.59, 2.19, 42.33], [-1.62, 9.05, 42.35], [5.08, 7.09, 41.61], [-3.57, 8.87, 41.6], [0.36, 9.23, 41.6], [-1.42, 4.16, 41.61], [1.74, 4.23, 41.51], [1.91, 7.01, 41.51], [0.44, 12.39, 41.51], [-3.64, 5.71, 41.51], [-1.43, 7.26, 41.17], [0.19, 2.02, 41.17], [-1.77, 10.84, 41.17], [3.46, 9.22, 41.17], [0.11, 10.76, 40.2], [-3.31, 7.33, 40.2], [0.11, 3.91, 40.21], [3.54, 7.34, 40.2], [-3.07, 4.15, 40.21], [3.29, 3.66, 40.2], [-0.13, 0.23, 40.2], [0.36, 7.58, 40.21], [-5.2, 7.42, 39.24], [0.03, 5.79, 39.24], [1.99, 10.68, 39.24], [3.62, 5.45, 39.24], [-1.52, 3.58, 38.9], [5.17, 7.66, 38.9], [-0.21, 9.14, 38.9], [-2.99, 8.96, 38.9], [2.01, 7.58, 38.8], [-3.06, 5.8, 38.8], [-0.14, 12.3, 38.8], [1.65, 3.66, 38.8], [1.83, 5.62, 38.06], [-5.03, 5.62, 38.06], [-4.79, 8.81, 37.71], [5.01, 5.86, 37.71], [1.58, 9.29, 37.71], [-1.36, 5.38, 37.71], [-1.6, 9.05, 37.36], [-1.6, 2.19, 37.36], [-1.78, 7.09, 36.62], [3.29, 8.87, 36.62], [0.36, 2.37, 36.62], [-1.42, 11.01, 36.62], [1.74, 11.09, 36.53], [-4.95, 7.01, 36.53], [0.44, 5.53, 36.53], [3.22, 5.71, 36.53], [5.42, 7.26, 36.19], [0.19, 8.88, 36.19], [-1.77, 3.99, 36.19], [-3.4, 9.22, 36.19], [0.11, 3.91, 35.22], [3.54, 7.33, 35.22], [0.11, 10.77, 35.22], [-3.31, 7.34, 35.22], [3.79, 4.15, 35.22], [-3.56, 3.66, 35.22], [-0.13, 7.09, 35.22], [0.36, 0.73, 35.22], [1.66, 7.42, 34.25], [0.03, 12.65, 34.25], [1.99, 3.83, 34.25], [-3.24, 5.45, 34.25], [-1.52, 10.44, 33.92], [-1.68, 7.66, 33.91], [-0.21, 2.28, 33.91], [3.86, 8.96, 33.91], [-4.85, 7.58, 33.82], [3.79, 5.8, 33.82], [-0.14, 5.44, 33.82], [1.65, 10.51, 33.82], [-5.05, 5.62, 33.09], [1.84, 5.63, 33.07], [2.06, 8.8, 32.72], [-1.83, 5.88, 32.72], [1.63, 2.42, 32.72], [-1.37, 12.24, 32.71], [-1.59, 2.17, 32.36], [-1.66, 9.05, 32.37], [5.07, 7.09, 31.64], [-3.57, 8.85, 31.62], [0.32, 9.23, 31.7], [-1.43, 4.13, 31.53], [1.79, 4.22, 31.56], [1.95, 7.03, 31.53], [0.41, 12.38, 31.57], [-3.64, 5.74, 31.63], [-1.41, 7.25, 31.25], [0.22, 2.01, 31.24], [-1.85, 10.89, 31.22], [3.48, 9.19, 31.21], [-0.0, 10.72, 30.25], [-3.25, 7.36, 30.09], [0.28, 3.93, 30.31], [3.58, 7.37, 30.21], [-3.21, 4.26, 30.42], [3.33, 3.58, 30.08], [-0.03, 0.24, 30.25], [0.33, 7.62, 30.26], [-5.13, 7.16, 29.39], [0.2, 5.76, 29.51], [1.91, 10.69, 29.49], [3.63, 5.46, 28.89], [5.23, 7.71, 28.99], [-0.14, 9.15, 28.99], [-2.88, 8.97, 29.02], [2.1, 7.62, 28.74], [-3.0, 5.59, 28.94], [-0.22, 12.21, 28.8], [1.6, 3.71, 28.81], [1.63, 5.6, 28.17], [-4.9, 5.46, 28.2], [5.2, 6.16, 27.83], [1.46, 9.31, 27.86], [2.36, 10.81, 26.95]], "relaxed_positions_A": [[-3.44, 6.86, 7.7], [3.42, 3.42, 7.37], [-3.43, 10.28, 9.71], [1.77, 5.07, 9.73], [-1.78, 8.63, 9.72], [-5.07, 8.62, 9.74], [5.06, 5.08, 9.73], [-3.43, 10.28, 12.05], [0.01, 3.43, 12.16], [-3.43, 6.85, 12.22], [6.86, 6.86, 12.3], [0.0, 0.0, 14.64], [-1.65, 8.5, 14.64], [1.65, 5.21, 14.64], [5.21, 5.21, 14.64], [1.65, 1.65, 14.64], [0.0, 13.71, 16.96], [-3.43, 6.86, 17.06], [0.0, 3.43, 17.06], [-3.43, 10.29, 17.16], [3.43, 3.43, 19.49], [1.78, 5.07, 19.49], [-1.78, 8.64, 19.49], [1.78, 1.78, 19.49], [5.07, 5.07, 19.49], [3.46, 3.48, 21.82], [-0.07, 3.51, 21.79], [-3.44, 6.8, 21.94], [6.52, 6.47, 22.17], [0.05, 0.06, 24.42], [-1.77, 8.31, 24.22], [1.7, 5.36, 25.36], [-1.4, 12.07, 25.25], [1.48, 1.74, 23.78], [-6.27, 7.41, 26.63], [-2.07, 3.79, 27.07], [3.41, 6.86, 7.7], [3.42, 10.28, 7.37], [3.43, 10.28, 9.71], [1.77, 11.93, 9.73], [5.07, 8.63, 9.72], [1.78, 8.62, 9.74], [-1.79, 5.08, 9.73], [3.43, 10.28, 12.05], [0.01, 10.28, 12.16], [3.43, 6.85, 12.22], [-0.0, 6.86, 12.3], [0.0, 6.86, 14.64], [5.21, 8.5, 14.64], [1.65, 12.07, 14.64], [-1.65, 5.21, 14.64], [1.65, 8.5, 14.64], [0.0, 6.86, 16.96], [3.43, 6.86, 17.06], [0.0, 10.29, 17.06], [3.43, 10.29, 17.16], [3.43, 10.29, 19.49], [1.78, 11.93, 19.49], [5.07, 8.64, 19.49], [1.78, 8.64, 19.49], [-1.78, 5.07, 19.49], [3.41, 10.26, 21.82], [0.05, 10.14, 22.08], [3.51, 6.9, 21.89], [0.47, 6.83, 22.42], [-0.06, 6.83, 24.71], [5.07, 8.37, 24.5], [-5.04, 5.42, 24.29], [-1.49, 5.03, 24.26], [1.32, 8.66, 25.18], [-0.67, 6.78, 26.92], [-3.67, 9.42, 26.88], [-1.44, 3.7, 48.58], [-4.91, 8.6, 47.38], [-1.27, 5.24, 47.41], [-1.46, 9.12, 47.06], [-1.79, 2.35, 47.18], [-1.97, 7.09, 46.84], [3.19, 9.09, 46.46], [0.42, 2.45, 46.56], [-1.35, 10.98, 46.52], [-5.02, 6.98, 46.42], [0.32, 5.55, 46.38], [3.04, 5.72, 46.33], [5.37, 7.5, 46.09], [0.07, 8.89, 45.95], [-1.73, 3.97, 45.92], [-3.4, 9.25, 46.34], [0.23, 3.95, 45.08], [3.46, 7.31, 45.34], [-0.05, 10.74, 45.02], [-3.34, 7.25, 45.13], [3.75, 4.33, 45.31], [-3.48, 3.52, 44.96], [-0.04, 7.06, 45.09], [0.21, 0.7, 45.12], [1.65, 7.43, 44.11], [0.0, 12.65, 44.14], [2.06, 3.79, 44.15], [-3.25, 5.45, 44.18], [-1.54, 10.43, 43.8], [-1.71, 7.63, 43.89], [-0.19, 2.29, 43.82], [3.87, 8.93, 43.76], [-4.84, 7.57, 43.76], [3.81, 5.83, 43.75], [-0.09, 5.44, 43.68], [1.65, 10.53, 43.82], [-5.04, 5.64, 42.99], [1.91, 5.62, 42.99], [2.08, 8.79, 42.63], [-1.82, 5.86, 42.64], [1.61, 2.43, 42.65], [-1.4, 12.24, 42.64], [-1.58, 2.18, 42.28], [-1.61, 9.04, 42.3], [5.09, 7.08, 41.56], [-3.56, 8.87, 41.56], [0.38, 9.22, 41.56], [-1.41, 4.15, 41.56], [1.75, 4.22, 41.46], [1.92, 7.0, 41.46], [0.45, 12.38, 41.46], [-3.63, 5.7, 41.46], [-1.42, 7.25, 41.13], [0.2, 2.02, 41.12], [-1.76, 10.84, 41.13], [3.47, 9.21, 41.13], [0.12, 10.76, 40.16], [-3.3, 7.33, 40.16], [0.12, 3.9, 40.16], [3.55, 7.33, 40.16], [-3.06, 4.15, 40.16], [3.3, 3.65, 40.16], [-0.12, 0.22, 40.16], [0.37, 7.58, 40.16], [-5.19, 7.41, 39.19], [0.04, 5.78, 39.19], [2.0, 10.68, 39.19], [3.63, 5.45, 39.19], [-1.51, 3.58, 38.85], [5.18, 7.65, 38.85], [-0.2, 9.13, 38.85], [-2.98, 8.95, 38.85], [2.02, 7.58, 38.76], [-3.05, 5.79, 38.76], [-0.13, 12.3, 38.76], [1.66, 3.65, 38.76], [1.84, 5.62, 38.02], [-5.02, 5.62, 38.02], [-4.78, 8.8, 37.66], [5.02, 5.86, 37.67], [1.59, 9.29, 37.66], [-1.35, 5.37, 37.67], [-1.59, 9.04, 37.31], [-1.59, 2.19, 37.31], [-1.77, 7.08, 36.58], [3.3, 8.87, 36.57], [0.38, 2.36, 36.57], [-1.41, 11.01, 36.57], [1.75, 11.08, 36.48], [-4.94, 7.0, 36.48], [0.45, 5.53, 36.48], [3.23, 5.7, 36.48], [5.43, 7.25, 36.14], [0.2, 8.88, 36.14], [-1.76, 3.98, 36.14], [-3.39, 9.21, 36.14], [0.12, 3.9, 35.17], [3.55, 7.33, 35.17], [0.12, 10.76, 35.17], [-3.3, 7.33, 35.17], [3.8, 4.15, 35.17], [-3.55, 3.65, 35.17], [-0.12, 7.08, 35.17], [0.37, 0.72, 35.17], [1.67, 7.41, 34.2], [0.04, 12.64, 34.2], [2.0, 3.82, 34.2], [-3.22, 5.45, 34.2], [-1.51, 10.43, 33.87], [-1.67, 7.65, 33.87], [-0.2, 2.28, 33.87], [3.88, 8.95, 33.87], [-4.84, 7.58, 33.77], [3.8, 5.79, 33.77], [-0.13, 5.44, 33.77], [1.66, 10.51, 33.77], [-5.04, 5.62, 33.06], [1.85, 5.62, 33.03], [2.07, 8.79, 32.69], [-1.82, 5.88, 32.69], [1.63, 2.41, 32.69], [-1.35, 12.23, 32.68], [-1.58, 2.17, 32.32], [-1.64, 9.04, 32.34], [5.09, 7.08, 31.59], [-3.57, 8.85, 31.56], [0.33, 9.22, 31.66], [-1.42, 4.13, 31.48], [1.8, 4.22, 31.5], [1.96, 7.01, 31.48], [0.43, 12.37, 31.52], [-3.63, 5.74, 31.57], [-1.41, 7.24, 31.2], [0.24, 2.01, 31.18], [-1.84, 10.89, 31.17], [3.49, 9.19, 31.15], [0.02, 10.72, 30.23], [-3.24, 7.35, 30.05], [0.29, 3.92, 30.26], [3.58, 7.36, 30.18], [-3.19, 4.25, 30.39], [3.34, 3.59, 30.07], [-0.02, 0.23, 30.21], [0.34, 7.61, 30.23], [-5.12, 7.16, 29.3], [0.2, 5.75, 29.44], [1.92, 10.69, 29.43], [3.62, 5.44, 28.86], [5.24, 7.69, 28.94], [-0.13, 9.13, 28.96], [-2.87, 8.97, 28.97], [2.11, 7.61, 28.69], [-2.98, 5.58, 28.88], [-0.2, 12.19, 28.75], [1.61, 3.7, 28.74], [1.63, 5.61, 28.13], [-4.89, 5.45, 28.16], [5.2, 6.12, 27.81], [1.47, 9.31, 27.85], [2.37, 10.81, 26.87]], "largest_force_eV_per_A": 0.071}, "notes_on_the_results": {"warnings": ["Tl₂PtCl₆'s bare levels, and so the dipole, are those of its partly filled plane, and may be far from a real surface's. So may the line-up, where the crystals hardly bond.", "Sc₂O₃'s bare levels, and so the dipole, are those of its partly filled plane, and may be far from a real surface's. So may the line-up, where the crystals hardly bond.", "The joined cell has rearranged, moving an atom of Tl in Tl₂PtCl₆ by 3.8 Å, and another search could end elsewhere."]}, "run_times": ["structure search with the learned potential PET-MAD and D3 (232 atoms): 1,424 s on 16 vCPUs (AMD EPYC).", "r²SCAN+rVV10 potentials and edges of a bulk crystal in our DFT code, 2 runs (9 to 40 atoms): 7 to 10 s each on 16 vCPUs (AMD EPYC, Intel Xeon).", "HSE06 band edges of a bulk crystal in our DFT code (9 atoms): 12 s on 16 vCPUs (AMD EPYC).", "HSE06 band edges of a bulk crystal in our DFT code (40 atoms): 41 s on 60 vCPUs (AMD EPYC).", "r²SCAN+rVV10 relaxation of a slab in our DFT code, 3 runs (72 to 232 atoms): 63 to 1,124 s each on 16 vCPUs (AMD EPYC, Intel Xeon).", "r²SCAN+rVV10 single point of a slab in our DFT code, 3 runs (72 to 232 atoms): 45 to 233 s each on 16 vCPUs (AMD EPYC, Intel Xeon)."]}